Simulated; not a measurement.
{"formula": "La2Pd8Sb", "space_group": "Amm2", "property": "plasma frequency and Fermi velocity", "method": {"name": "r²SCAN", "program": "The DFT code and BoltzTraP2 26.3.1", "known_error": "In our tests on 28 metals, its plasma frequencies missed the measured ones by 13% in the median and were mostly too high, most of all in the magnets Fe and FeSn, at 1.7 and 2.6 times the measured."}, "notes": ["BoltzTraP2 interpolated the bands from 179 irreducible k-points. The sums over the Fermi surface are at 300 K, without spin–orbit coupling. The plasma frequency is Drude's, unscreened. All electrons are taken to have one mean free path λ, which isn't calculated. Correlations that make electrons heavier are left out."], "structure": {"cell": {"a": 4.406, "b": 18.058, "c": 5.478}, "sites": [["La", "4d", 0, 0.1318, 0], ["Pd", "2a", 0, 0, 0.4515], ["Pd", "2b", 0.5, 0, 0.1545], ["Pd", "4d", 0, 0.2048, 0.4907], ["Pd", "4e", 0.5, 0.12, 0.4616], ["Pd", "4e", 0.5, 0.2454, 0.7448], ["Sb", "2b", 0.5, 0, 0.7018]], "relaxed_in": "r²SCAN", "starting_structure": "a guess, made by putting other elements into a known structure and scaling its cell"}, "values": {"plasma_frequency_eV": 2.89, "rms_fermi_velocity_1e5_m_per_s": 4.22, "resistivity_times_mean_free_path_1e-16_ohm_m2": 26.8, "lowest_plasma_frequency_eV": 2.21, "highest_plasma_frequency_eV": 3.66, "resistivity_times_mean_free_path_along_best_axis_1e-16_ohm_m2": 17.2, "resistivity_times_mean_free_path_along_worst_axis_1e-16_ohm_m2": 42.5}, "ground_state": {"method": "r²SCAN", "program": "dft", "energy_above_hull_meV_per_atom": 37, "magnetic_order": "none"}, "notes_on_the_results": {"notes": ["The plasma frequency is 3.66 eV along a, 2.61 along c and 2.21 along b, with a root mean square of 2.89. On their own k-mesh, these sums have 0.36 states per eV and atom at the Fermi level.", "The resistivity times λ is 17.2 × 10⁻¹⁶ Ω m² along a, 33.0 along c and 42.5 along b, with a harmonic mean of 26.8."]}, "run_times": {"this_property": ["r²SCAN single point with band energies, 3 runs (11 atoms, 240 k-points): from 24 s (bands at 68 k-points) to 37 s (bands at 179 k-points) on 16 vCPUs, summing to 96 s.", "BoltzTraP2, band interpolation and Boltzmann transport, 2 runs (11 atoms): 3 s (5 bands, 68 irreducible k-points) and 3 s (6 bands, 179 irreducible k-points) on 4 vCPUs (AMD EPYC).", "Together these used 26 vCPU-minutes."]}}